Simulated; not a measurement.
{"subject": "Diffusion of N as an interstitial along the coincidence interface of C54 TiSi2(001) with two sheets of graphene", "series": ["Interstitials diffusing along the coincidence interface of C54 TiSi2(001) with two sheets of graphene, in which the moving element changes", "Diffusion of N as an interstitial along interfaces of TiSi2 (C54), in which the liner or cap changes"], "method": "Plane-wave PAW r²SCAN+rVV10, at a cutoff of 510 eV, with no spin–orbit coupling, zero-point energy, tunnelling or entropy. The periodic cell has 111 sites and one defect, 8.2 Å from its images. Its size is fixed, as are the atoms at its second interface, 16.0 Å away through the TiSi2 and 6.6 Å on the other side. The sheets were kept from sliding as a whole. The perfect crystal's cell has 96 sites, and meshes that are about as dense. A learned potential proposed the defect's forms and the hops between them, some of several atoms at once, from 4.5 Å into the TiSi2, where heights are negative, to 1.0 Å beyond the interface. The guest wasn't tried on the sites of the C or inside that, where it may lie lower. An optimiser of ours then relaxed on r²SCAN+rVV10's forces the forms that might be lowest, and the forms and saddles of the lowest routes, aiming at 0.03 eV/Å, on 6 k-points and with a Gaussian smearing of 0.25 eV. Those runs had no spin. Hops in which atoms pass from site to site in a ring round the cell, or that take an antisite about half its width from the rest of the defect, were left out. Each relaxed hop was traced from end to end, in steps that move no atom by more than about 1 Å, so a short one may have no points but its ends and its top. No frequencies were calculated. Each energy is a single point on 41 k-points, with a search for lower electronic states, extrapolated from a smearing of 0.15 eV. There the program solves a few k-points and interpolates to the rest, and the search's trials take a coarser mesh. The other methods are such single points on r²SCAN+rVV10's deciding structures, on 41 k-points, scaled to their own volume of TiSi2: rev-vdW-DF2 (480 eV, lengths × 1.0059) and RPBE+D4 (480 eV, lengths × 0.9936). Lengths, charges and moments are r²SCAN+rVV10's. A route is a chain of hops that carries N on without end, at least partly along the named direction, and its migration barrier is its highest point over that defect's lowest form. Each migration barrier counts from the lowest state in its own cell, so where the interface binds the mover it can have a higher one than the crystal and still carry more.", "known_errors": "In random cases without a gap, a second search, twice as hard and on another potential, changed the easiest direction's value by 0.03 eV on average (2% of the mean value), and by over 0.1 eV in 4 of 32, and the other direction's by 0.02 eV on average (1% of the mean value), and by over 0.1 eV in 3 of 32. In tests, mostly of metals' grain boundaries, a new search in a cell of about twice the area changed the easiest direction's value by 0.15 eV on average (8% of the mean value), and by over 0.1 eV in 7 of 12, and the other direction's by 0.13 eV on average (6% of the mean value), and by over 0.1 eV in 3 of 11. One ordered boundary or interface at 0 K isn't a real one, which is more disordered and has many routes.", "lab_check": "This sort missed its lab check, of activation energies along wires' interfaces. Differences between liners or caps were off by 0.39 eV, or 128% of their measured size. Real liners and caps are often amorphous, and ours are crystals.", "clean_interface": {"method": "r²SCAN+rVV10", "surface_cells_of_wire_and_partner": [1, 4], "angle_between_their_shortest_lattice_vectors_deg": 0.1, "wire_strain_percent": 0, "partner_principal_strains_percent": [-2.8, -3.4], "wire_thickness_A": 16.0, "partner_thickness_A": 6.6, "wire_atoms_in_a_full_layer": 9, "wire_atoms_added_at_the_interface": 0, "wires_outer_layers": [{"atoms": 1, "spacing_from_the_partners_first_layer_A": 2.15}, {"atoms": 8, "spacing_from_the_partners_first_layer_A": 3.26}], "pairs_across_the_interface": {"Si-C": {"shortest_A": 3.19}, "Ti-C": {"shortest_A": 2.44, "within_2.83_A": {"pairs_per_nm2": 10.2, "mean_A": 2.48}}}, "work_of_parting_one_layer_within_the_wire_J_m2": 3.76, "found_by": "learned potentials' searches over translations and the number of the wire's formula units, with the lowest forms relaxed in r²SCAN+rVV10. The orientation and termination were chosen, and the interface was kept sharp.", "antisites": "The clean interface already has Si on a site of the crystal's Ti (2.0 Å from the plane). Sites here are named by their atoms in the clean cell. So a guest or vacancy in such an atom's place is really on the other sublattice, and its binding includes that antisite's removal, while the other element in its place restores the crystal's order."}, "in_the_perfect_crystal": [{"defect": "N as an interstitial", "searched": {"PET-MAD": {"starts": 41, "forms": 6, "paths": 203}, "r²SCAN+rVV10": {"forms": 2, "paths": 2, "further_tops_looked_at": 3}}, "forms": [{"form": "A", "N": {"neighbours_A": {"Si": [1.74, 1.74], "Ti": [1.88]}, "next_atom_beyond_those_A": 2.3, "Voronoi_volume_A3": 9.1, "Bader_charge_e": -2.22}, "over_the_lowest_form_eV": {"r²SCAN+rVV10": 0.0}}, {"form": "B", "N": {"neighbours_A": {"Si": [1.81, 1.84, 1.91], "Ti": [1.89]}, "next_atom_beyond_those_A": 2.32, "Voronoi_volume_A3": 8.6, "Bader_charge_e": -2.31}, "over_the_lowest_form_eV": {"r²SCAN+rVV10": 0.62}}], "main_hops": [{"hop": 1, "between_forms": ["B", "B"], "atoms_that_move_A": [["N", 2.49]], "N_at_the_top": {"neighbours_A": {"Si": [1.69, 1.7]}, "next_atom_beyond_those_A": 2.15, "Voronoi_volume_A3": 9.4, "Bader_charge_e": -2.23}, "top_over_its_two_ends_eV": {"r²SCAN+rVV10": [0.28, 0.28]}, "top_over_the_lowest_form_eV": {"r²SCAN+rVV10": 0.9}}, {"hop": 2, "between_forms": ["B", "B"], "atoms_that_move_A": [["N", 1.43]], "N_at_the_top": {"neighbours_A": {"Si": [1.75, 1.9, 1.91], "Ti": [1.87]}, "next_atom_beyond_those_A": 2.85, "Voronoi_volume_A3": 9.3, "Bader_charge_e": -2.2}, "top_over_its_two_ends_eV": {"r²SCAN+rVV10": [0.33, 0.33]}, "top_over_the_lowest_form_eV": {"r²SCAN+rVV10": 0.95}}], "lowest_route_in_any_direction": {"hops_in_a_repeat": 4, "repeat_A": 5.91, "highest_hop": 2, "migration_barrier_eV": {"r²SCAN+rVV10": 0.95, "rev-vdW-DF2": 0.86, "RPBE+D4": 0.9}}}], "at_the_interface": [{"defect": "N as an interstitial", "searched": {"PET-MAD": {"starts": 205, "forms": 80, "paths": 364}, "r²SCAN+rVV10": {"forms": 20, "paths": 20, "further_tops_looked_at": 48}}, "forms": [{"form": "A", "N": {"height_A": -0.86, "neighbours_A": {"Si": [1.75, 1.75], "Ti": [1.95]}, "next_atom_beyond_those_A": 2.77, "Voronoi_volume_A3": 11.9, "Bader_charge_e": -2.11}, "over_the_lowest_form_eV": {"r²SCAN+rVV10": 0.0}}, {"form": "B", "N": {"height_A": -0.86, "neighbours_A": {"Si": [1.73, 1.75], "Ti": [1.96]}, "next_atom_beyond_those_A": 2.77, "Voronoi_volume_A3": 12.0, "Bader_charge_e": -2.11}, "over_the_lowest_form_eV": {"r²SCAN+rVV10": 0.01}}, {"form": "C", "N": {"height_A": -1.51, "neighbours_A": {"Si": [1.7], "Ti": [1.94, 2.01, 2.17]}, "next_atom_beyond_those_A": 3.01, "Voronoi_volume_A3": 11.1, "Bader_charge_e": -1.94}, "atoms_between_sites": ["N", "Si"], "host_atoms_well_off_their_sites": 1, "over_the_lowest_form_eV": {"r²SCAN+rVV10": 0.4}}, {"form": "D", "N": {"height_A": -1.41, "neighbours_A": {"Si": [1.72, 1.74]}, "next_atom_beyond_those_A": 2.09, "Voronoi_volume_A3": 12.4, "Bader_charge_e": -2.19}, "over_the_lowest_form_eV": {"r²SCAN+rVV10": 0.49}}, {"form": "E", "N": {"height_A": -0.85, "neighbours_A": {"Si": [1.73, 1.76], "Ti": [2.11]}, "next_atom_beyond_those_A": 2.57, "Voronoi_volume_A3": 11.9, "Bader_charge_e": -2.15}, "over_the_lowest_form_eV": {"r²SCAN+rVV10": 0.54}}, {"form": "F", "N": {"height_A": -1.5, "neighbours_A": {"Si": [1.73, 1.77], "Ti": [1.93]}, "next_atom_beyond_those_A": 2.34, "Voronoi_volume_A3": 11.5, "Bader_charge_e": -2.16}, "over_the_lowest_form_eV": {"r²SCAN+rVV10": 0.97}}, {"form": "G", "N": {"height_A": -2.15, "neighbours_A": {"Si": [1.85, 1.85, 1.96], "Ti": [2.05]}, "next_atom_beyond_those_A": 2.41, "Voronoi_volume_A3": 9.9, "Bader_charge_e": -2.31}, "atoms_between_sites": ["N", "Si"], "host_atoms_well_off_their_sites": 1, "over_the_lowest_form_eV": {"r²SCAN+rVV10": 1.09}}, {"form": "H", "N": {"height_A": -1.37, "neighbours_A": {"Si": [1.71, 1.78]}, "next_atom_beyond_those_A": 2.28, "Voronoi_volume_A3": 12.6, "Bader_charge_e": -2.2}, "over_the_lowest_form_eV": {"r²SCAN+rVV10": 1.14}}], "main_hops": [{"hop": 1, "between_forms": ["C", "E"], "atoms_that_move_A": [["N", 2.18]], "N_at_the_top": {"height_A": -0.82, "neighbours_A": {"Si": [1.77, 1.88], "Ti": [1.95]}, "next_atom_beyond_those_A": 2.42, "Voronoi_volume_A3": 11.2, "Bader_charge_e": -2.06}, "top_over_its_two_ends_eV": {"r²SCAN+rVV10": [1.05, 0.91]}, "top_over_the_lowest_form_eV": {"r²SCAN+rVV10": 1.45}}, {"hop": 2, "between_forms": ["D", "E"], "atoms_that_move_A": [["N", 2.1]], "N_at_the_top": {"height_A": -1.22, "neighbours_A": {"Si": [1.69], "Ti": [1.85]}, "next_atom_beyond_those_A": 2.29, "Voronoi_volume_A3": 13.8, "Bader_charge_e": -1.75}, "top_over_its_two_ends_eV": {"r²SCAN+rVV10": [1.05, 0.99]}, "top_over_the_lowest_form_eV": {"r²SCAN+rVV10": 1.54}}, {"hop": 3, "between_forms": ["F", "G"], "atoms_that_move_A": [["N", 1.55]], "N_at_the_top": {"height_A": -1.93, "neighbours_A": {"Si": [1.77], "Ti": [1.9]}, "next_atom_beyond_those_A": 2.19, "Voronoi_volume_A3": 11.6, "Bader_charge_e": -1.78}, "top_over_its_two_ends_eV": {"r²SCAN+rVV10": [0.66, 0.54]}, "top_over_the_lowest_form_eV": {"r²SCAN+rVV10": 1.63}}, {"hop": 4, "between_forms": ["G", "H"], "atoms_that_move_A": [["N", 3.03]], "N_at_the_top": {"height_A": -1.62, "neighbours_A": {"Si": [1.69, 1.7]}, "next_atom_beyond_those_A": 2.25, "Voronoi_volume_A3": 12.8, "Bader_charge_e": -2.21}, "top_over_its_two_ends_eV": {"r²SCAN+rVV10": [0.67, 0.62]}, "top_over_the_lowest_form_eV": {"r²SCAN+rVV10": 1.76}}], "lowest_route_along_[110]": {"hops_in_a_repeat": 6, "repeat_A": {"[110]": 7.1, "the normal to [110]": 4.12}, "highest_hop": 4, "migration_barrier_eV": {"r²SCAN+rVV10": 1.76, "rev-vdW-DF2": 1.68, "RPBE+D4": 1.61}}, "lowest_route_along_the_normal_to_[110]": {"hops_in_a_repeat": 6, "repeat_A": {"[110]": 7.1, "the normal to [110]": 4.12}, "highest_hop": 4, "migration_barrier_eV": {"r²SCAN+rVV10": 1.76, "rev-vdW-DF2": 1.68, "RPBE+D4": 1.61}}}], "result": {"in the perfect crystal": {"migration_barrier_eV": {"r²SCAN+rVV10": 0.95, "rev-vdW-DF2": 0.86, "RPBE+D4": 0.9}}, "along [110]": {"migration_barrier_eV": {"r²SCAN+rVV10": 1.76, "rev-vdW-DF2": 1.68, "RPBE+D4": 1.61}}, "along the normal to [110]": {"migration_barrier_eV": {"r²SCAN+rVV10": 1.76, "rev-vdW-DF2": 1.68, "RPBE+D4": 1.61}}, "segregation_energy_eV_negative_if_bound": {"r²SCAN+rVV10": -1.93, "rev-vdW-DF2": -1.7, "RPBE+D4": -1.94}, "easiest_top_over_the_lowest_state_in_the_perfect_crystal_eV": {"r²SCAN+rVV10": -0.17, "rev-vdW-DF2": -0.03, "RPBE+D4": -0.34}, "easiest_direction_less_the_perfect_crystal_eV": {"r²SCAN+rVV10": 0.81, "rev-vdW-DF2": 0.81, "RPBE+D4": 0.71}, "agreement": "The methods agree on the sign. In r²SCAN+rVV10, rev-vdW-DF2 and RPBE+D4 the migration barrier is higher along the interface. They span 0.10 eV, or 12% of the largest.", "with_the_segregation_energy_counted": {"about": "That difference plus the segregation energy is the change in the activation energy of the flux that this defect carries, while it's dilute and in equilibrium with the perfect crystal. A strongly bound one soon fills its sites, and then gains less. Another defect may carry more.", "easiest_direction_less_the_perfect_crystal_eV": {"r²SCAN+rVV10": -1.12, "rev-vdW-DF2": -0.89, "RPBE+D4": -1.23}, "agreement": "The methods agree on the sign. In r²SCAN+rVV10, rev-vdW-DF2 and RPBE+D4 that flux has a lower activation energy along the interface. They span 0.34 eV, or 28% of the largest."}, "log10_rates": {"about": "The common logarithm of (kT/h) exp(−E/kT), per second, with that migration barrier as E. The prefactor is assumed, and entropies and correlation are left out, so it may be off by a few powers of ten. It's for a defect that is already there.", "at_100_C": {"easiest direction": {"r²SCAN+rVV10": -10.9, "rev-vdW-DF2": -9.8, "RPBE+D4": -8.9, "spread": 2.0}, "perfect crystal": {"r²SCAN+rVV10": 0.1, "rev-vdW-DF2": 1.3, "RPBE+D4": 0.7, "spread": 1.2}}, "at_400_C": {"easiest direction": {"r²SCAN+rVV10": -0.0, "rev-vdW-DF2": 0.6, "RPBE+D4": 1.1, "spread": 1.1}, "perfect crystal": {"r²SCAN+rVV10": 6.0, "rev-vdW-DF2": 6.7, "RPBE+D4": 6.4, "spread": 0.7}}}}, "structures": {"of": "N as an interstitial, at the interface, relaxed in r²SCAN+rVV10", "cell_A": [[7.103, 4.1253, 0.0], [-7.1453, 4.1253, 0.0], [0.7723, -0.3913, 22.6461]], "interface_at_z_A": 11.32, "symbols": "Ti Si Si Ti Si Si Ti Si Si C C C C C C C C C C C C C C C C C C C C C C C C Ti Si Si Ti Si Si Ti Si Si Ti Si Si Ti Si Si Ti Si Si Ti Si Si Ti Si Si Ti Si Si Ti Si Si Ti Si Si Ti Si Si Ti Si Si Ti Si Si Ti Si Si Ti Si Si Ti Si Si Ti Si Si C C C C C C C C C C C C C C C C C C C C C C C C N", "lowest_form_A": [[5.09, 2.51, 19.55], [-1.91, 3.84, 19.6], [0.21, 5.31, 19.6], [2.7, 6.63, 19.55], [2.84, 3.84, 19.6], [4.98, 5.29, 19.6], [0.35, 2.51, 19.55], [7.57, 3.85, 19.59], [2.6, 1.17, 19.6], [5.11, 3.87, 16.16], [3.92, 3.18, 16.2], [3.93, 1.81, 16.22], [2.75, 1.12, 16.25], [2.74, 3.87, 16.24], [1.55, 3.18, 16.24], [1.56, 1.81, 16.23], [0.37, 1.12, 16.19], [7.48, 3.87, 16.18], [6.3, 3.18, 16.14], [1.54, 5.94, 16.24], [0.35, 5.25, 16.19], [0.36, 3.87, 16.21], [-0.83, 3.18, 16.19], [-0.82, 1.81, 16.18], [5.1, 5.25, 16.18], [-0.84, 5.93, 16.16], [-2.02, 5.25, 16.19], [-2.02, 3.87, 16.21], [-3.2, 3.18, 16.25], [3.91, 5.93, 16.24], [2.73, 5.25, 16.25], [-4.39, 3.87, 16.27], [1.53, 7.31, 16.24], [-3.22, 4.58, 21.66], [-0.86, 3.18, 21.7], [-0.84, 5.98, 21.7], [1.53, 4.58, 21.66], [3.89, 3.18, 21.71], [3.91, 5.97, 21.7], [6.28, 4.58, 21.67], [1.5, 7.31, 21.7], [1.56, 1.85, 21.7], [-1.63, 4.97, 1.17], [-1.58, 2.23, 1.18], [0.72, 3.59, 1.18], [3.12, 4.97, 1.18], [3.17, 2.23, 1.18], [5.47, 3.59, 1.18], [0.77, 0.85, 1.17], [0.77, 6.36, 1.17], [-4.03, 3.59, 1.17], [-2.8, 2.91, 3.28], [-0.45, 1.52, 3.29], [-0.41, 4.32, 3.29], [1.94, 2.93, 3.29], [-2.85, 5.64, 3.29], [4.34, 4.32, 3.29], [-0.45, 7.04, 3.3], [1.89, 5.66, 3.29], [-5.15, 4.31, 3.29], [-0.44, 2.91, 5.39], [6.68, 4.31, 5.42], [1.91, 1.53, 5.39], [4.32, 2.92, 5.39], [-2.77, 4.3, 5.4], [-0.46, 5.65, 5.44], [1.92, 7.05, 5.43], [1.94, 4.35, 5.42], [4.26, 5.65, 5.43], [5.46, 4.94, 7.6], [-6.33, 3.75, 7.5], [0.75, 2.28, 7.52], [-4.0, 5.0, 7.52], [-1.62, 3.53, 7.52], [-1.69, 6.32, 7.48], [0.74, 5.02, 7.63], [3.04, 3.46, 7.46], [-3.91, 2.39, 7.56], [0.76, 0.98, 9.73], [3.07, 4.89, 9.33], [-4.26, 3.68, 9.76], [-1.77, 4.92, 9.63], [-1.62, 2.17, 9.81], [0.58, 3.47, 9.59], [5.03, 3.87, 10.75], [3.14, 2.25, 9.7], [-0.28, 6.94, 9.36], [3.9, 4.53, 12.89], [2.7, 5.22, 13.0], [2.72, 2.46, 12.99], [1.54, 3.15, 12.98], [1.53, 4.53, 12.97], [0.34, 5.21, 12.93], [0.35, 2.46, 12.94], [-0.84, 3.15, 13.0], [6.28, 4.53, 12.76], [5.08, 5.22, 12.86], [0.34, 6.58, 12.89], [-0.86, 7.27, 12.78], [-0.85, 4.52, 12.97], [-2.04, 5.2, 12.98], [-2.03, 2.47, 13.04], [-3.21, 3.15, 13.16], [-2.05, 6.58, 12.82], [3.9, 3.15, 12.87], [-3.22, 4.53, 13.14], [-4.41, 5.22, 13.07], [2.7, 6.59, 13.1], [1.51, 7.27, 13.01], [-5.6, 4.53, 12.98], [0.37, 1.09, 12.84], [-2.68, 3.41, 10.46]], "top_of_the_easiest_route_A": [[5.09, 2.51, 19.55], [-1.91, 3.84, 19.6], [0.21, 5.31, 19.6], [2.7, 6.63, 19.55], [2.84, 3.84, 19.6], [4.98, 5.29, 19.6], [0.35, 2.51, 19.55], [7.57, 3.85, 19.59], [2.6, 1.17, 19.6], [5.11, 3.87, 16.16], [3.92, 3.18, 16.2], [3.93, 1.81, 16.22], [2.75, 1.12, 16.25], [2.74, 3.87, 16.24], [1.55, 3.18, 16.24], [1.56, 1.81, 16.23], [0.37, 1.12, 16.19], [7.48, 3.87, 16.18], [6.3, 3.18, 16.14], [1.54, 5.94, 16.24], [0.35, 5.25, 16.19], [0.36, 3.87, 16.21], [-0.83, 3.18, 16.19], [-0.82, 1.81, 16.18], [5.1, 5.25, 16.18], [-0.84, 5.93, 16.16], [-2.02, 5.25, 16.19], [-2.02, 3.87, 16.21], [-3.2, 3.18, 16.25], [3.91, 5.93, 16.24], [2.73, 5.25, 16.25], [-4.39, 3.87, 16.27], [1.53, 7.31, 16.24], [-3.23, 4.57, 21.66], [-0.86, 3.17, 21.71], [-0.85, 5.97, 21.71], [1.52, 4.57, 21.66], [3.89, 3.17, 21.71], [3.91, 5.96, 21.7], [6.27, 4.57, 21.67], [1.49, 7.3, 21.7], [1.55, 1.84, 21.71], [-1.64, 4.96, 1.19], [-1.58, 2.22, 1.19], [0.71, 3.58, 1.19], [3.11, 4.96, 1.18], [3.17, 2.22, 1.18], [5.46, 3.58, 1.19], [0.76, 0.84, 1.18], [0.76, 6.35, 1.19], [-4.04, 3.58, 1.19], [-2.81, 2.91, 3.31], [-0.46, 1.5, 3.32], [-0.42, 4.3, 3.32], [1.93, 2.9, 3.3], [-2.87, 5.62, 3.3], [4.33, 4.3, 3.29], [-0.46, 7.03, 3.32], [1.89, 5.64, 3.3], [-5.16, 4.3, 3.31], [-0.47, 2.9, 5.43], [6.69, 4.29, 5.47], [1.9, 1.54, 5.45], [4.31, 2.91, 5.39], [-2.79, 4.3, 5.45], [-0.48, 5.64, 5.47], [1.9, 7.03, 5.44], [1.91, 4.32, 5.42], [4.27, 5.6, 5.42], [5.48, 4.94, 7.64], [-6.29, 3.69, 7.56], [0.72, 2.28, 7.57], [-4.01, 5.04, 7.61], [-1.64, 3.52, 7.6], [-1.71, 6.29, 7.51], [0.74, 4.99, 7.68], [3.09, 3.58, 7.43], [-3.9, 2.33, 7.51], [0.81, 0.94, 9.75], [3.26, 5.21, 9.6], [-4.2, 3.51, 9.68], [-1.91, 4.91, 9.7], [-1.68, 2.24, 9.86], [0.37, 3.47, 9.71], [5.11, 3.98, 10.82], [3.03, 2.63, 9.69], [-0.36, 6.92, 9.37], [3.91, 4.54, 12.95], [2.72, 5.23, 13.05], [2.74, 2.47, 12.93], [1.55, 3.16, 12.99], [1.54, 4.54, 13.03], [0.36, 5.23, 12.91], [0.37, 2.48, 12.93], [-0.82, 3.16, 12.92], [6.3, 4.54, 12.82], [5.1, 5.23, 12.91], [0.36, 6.59, 12.87], [-0.84, 7.28, 12.78], [-0.83, 4.53, 12.82], [-2.02, 5.21, 12.73], [-2.01, 2.48, 12.94], [-3.2, 3.16, 12.98], [-2.03, 6.6, 12.72], [3.92, 3.16, 12.85], [-3.2, 4.53, 12.86], [-4.39, 5.23, 12.9], [2.72, 6.6, 13.04], [1.53, 7.28, 12.95], [-5.58, 4.54, 12.89], [0.38, 1.11, 12.84], [1.74, 4.47, 9.71]]}, "run_times": ["r²SCAN+rVV10 stresses of the perfect crystal, for its lattice, in the DFT code (6 atoms): 131 s on 16 vCPUs (AMD EPYC).", "search for forms and paths on the learned potential PET-MAD (112 atoms): 5,927 s on 16 vCPUs (AMD EPYC).", "r²SCAN+rVV10 relaxations of forms, paths and saddles in the DFT code, 20 runs (112 atoms): 9 to 271 s each on one H100.", "force constants on the learned potential PET-MAD, from which DFT's optimiser starts, 15 runs (112 atoms): 31 to 187 s each on 8 vCPUs (AMD EPYC, Intel Xeon).", "search for forms and paths on the learned potential PET-MAD, 19 runs (97 to 112 atoms): 2 to 2,108 s each on 8 vCPUs (AMD EPYC, Intel Xeon).", "r²SCAN+rVV10 single point, with a search for lower electronic states, in the DFT code, 18 runs (96 to 112 atoms): 410 to 1,047 s each on 8 vCPUs (AMD EPYC, AMD EPYC 9755).", "rev-vdW-DF2 stresses of the perfect crystal, for its lattice, in the DFT code (6 atoms): 64 s on 16 vCPUs (AMD EPYC).", "rev-vdW-DF2 single point, with a search for lower electronic states, in the DFT code, 8 runs (96 to 112 atoms): 318 to 420 s each on 8 vCPUs (AMD EPYC 9755).", "RPBE+D4 stresses of the perfect crystal, for its lattice, in the DFT code (6 atoms): 67 s on 16 vCPUs (AMD EPYC).", "RPBE+D4 single point, with a search for lower electronic states, in the DFT code, 8 runs (96 to 112 atoms): 246 to 371 s each on 8 vCPUs (AMD EPYC 9755).", "r²SCAN+rVV10 relaxations of forms, paths and saddles in the DFT code, 5 runs (97 atoms): 235 to 1,257 s each on 8 vCPUs (AMD EPYC 9755)."]}